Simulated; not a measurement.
{"series": "Adsorption of NH2 on GaN(10-10)", "what_changes": "how the surface is ended", "about": "These values are gathered from the members' own records, and the series may have further members that aren't given here. A pair of members is compared in the methods that have both. The methods disagree on it if two put it in opposite orders, each by more than any stated margin, and it's otherwise too close to tell if one is within that margin. Signs are counted likewise. A percentage is null where the mean size is within the margin. Agreement between methods doesn't show that they're right.", "quantities": [{"quantity": "adsorption energy, in eV", "methods_and_checks": ["Plane-wave PAW DFT, with one adsorbate in a periodic slab's cell. A learned potential proposed the poses, r²SCAN+rVV10 relaxed the best, and the other functionals took its lowest structure, which they relaxed again on metals and left as it was elsewhere, so another form may be lower in them. Each value is for the lowest structure found in which the adsorbate stays whole, counted from the clean slab and the free adsorbate, and is negative for binding. A member that reacted in every start, or in effect in its lowest structure, is missing. Reactions weren't searched for and no barrier was calculated, so a member with no remark on a lower product may be only metastable too. Members can also differ in their cell, as each one's coverage shows, and unlike surfaces in their slab's thickness and in how fully they're ended."], "members": [{"member": "bare GaN(10-10)", "note": "1.0 per nm²; N bonded to the surface's Ga at 2.01 Å; its class is unchecked against measurements", "r²SCAN+rVV10": -2.2, "rev-vdW-DF2": -2.15, "RPBE-D3": -1.98, "HSE06-D3": -2.11, "ωB97M-V": -2.11}, {"member": "GaN(10-10), with one F on each top Ga and one H on each top N", "note": "1.0 per nm²; hydrogen-bonded; its class is unchecked against measurements", "r²SCAN+rVV10": -0.62, "rev-vdW-DF2": -0.55, "RPBE-D3": -0.53, "HSE06-D3": -0.59, "ωB97M-V": -0.62}, {"member": "GaN(10-10), with one NH₂ on each top Ga and one H on each top N", "note": "1.0 per nm²; hydrogen-bonded; its class is unchecked against measurements", "r²SCAN+rVV10": -0.43, "rev-vdW-DF2": -0.48, "RPBE-D3": -0.45, "HSE06-D3": -0.37, "ωB97M-V": -0.34}, {"member": "GaN(10-10), with one OH on each top Ga and one H on each top N", "note": "1.0 per nm²; hydrogen-bonded; its class is unchecked against measurements", "r²SCAN+rVV10": -0.48, "rev-vdW-DF2": -0.42, "RPBE-D3": -0.42, "HSE06-D3": -0.44, "ωB97M-V": -0.46}], "agreement": {"margin": 0.05, "all methods": {"on_each_member's_sign": {"agree": 4, "disagree": 0}, "on_each_pair's_order": {"agree": 5, "disagree": 1}}, "rev-vdW-DF2 against r²SCAN+rVV10": {"on_each_member's_sign": {"agree": 4, "disagree": 0}, "on_each_pair's_order": {"agree": 5, "disagree": 0, "too_close_to_tell": 1}, "mean_difference": 0.0325, "mean_absolute_difference_as_percent_of_the_mean_size": 6.2, "mean_absolute_difference_in_changes_between_members_as_percent_of_their_mean_size": 6.8}, "RPBE-D3 against r²SCAN+rVV10": {"on_each_member's_sign": {"agree": 4, "disagree": 0}, "on_each_pair's_order": {"agree": 5, "disagree": 0, "too_close_to_tell": 1}, "mean_difference": 0.0875, "mean_absolute_difference_as_percent_of_the_mean_size": 10.5, "mean_absolute_difference_in_changes_between_members_as_percent_of_their_mean_size": 13.8}, "HSE06-D3 against r²SCAN+rVV10": {"on_each_member's_sign": {"agree": 4, "disagree": 0}, "on_each_pair's_order": {"agree": 5, "disagree": 0, "too_close_to_tell": 1}, "mean_difference": 0.055, "mean_absolute_difference_as_percent_of_the_mean_size": 5.9, "mean_absolute_difference_in_changes_between_members_as_percent_of_their_mean_size": 3.7}, "ωB97M-V against r²SCAN+rVV10": {"on_each_member's_sign": {"agree": 4, "disagree": 0}, "on_each_pair's_order": {"agree": 5, "disagree": 0, "too_close_to_tell": 1}, "mean_difference": 0.05, "mean_absolute_difference_as_percent_of_the_mean_size": 5.4, "mean_absolute_difference_in_changes_between_members_as_percent_of_their_mean_size": 6.2}}}]}